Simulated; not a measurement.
{"series": "the Ga 2p line of Ga that is bonded to three N and one H at an interface, from that of the GaN there, by the stack", "what_changes": "the stack, and the atom's own place and strain", "about": "These values are gathered from the members' own records, and the series may have further members that aren't given here. A pair of members is compared in the methods that have both. The methods disagree on it if two put it in opposite orders, each by more than any stated margin, and it's otherwise too close to tell if one is within that margin. Signs are counted likewise. A percentage is null where the mean size is within the margin. Agreement between methods doesn't show that they're right.", "quantities": [{"quantity": "its shift, in eV", "methods_and_checks": ["XPS binding energies by ΔSCF in VASP 6.6.1, with plane waves to 420 eV and PAW potentials, in the screened hybrid HSE06, the meta-GGA r²SCAN and the GGA PBEsol, each self-consistent. A binding energy is the total energy with one core electron taken from one atom, less the ground state's, with the atoms held. The valence electrons relax about the hole. The hole is spherical and has no spin, and the other core electrons are frozen, so there are no multiplets, spin–orbit splittings, satellites or widths. The structures were relaxed beforehand in our DFT code's HSE06. The runs have the one k-point (¼, ¼, ¼). The electron leaves the cell, and the hole's periodic images are removed by this study's own solution of Komsa and Pasquarello's model, with the layers' calculated optical permittivities. That leaves a lone hole at its nearest interface, with the thick layer on each side going on for ever, and with any layer of under 8.5 Å between them as it is. No layer has free carriers. Each binding energy is calculated as a difference from the same line in a gas. A shift uses no measured value. The valence edge of GaN is its bulk's, at the layer's middle in the clean stack, in each functional's own bands, and a crystal's includes spin–orbit coupling. Its distance from this cell's last filled level is our DFT code's, with r²SCAN's for PBEsol. A measurement from the Fermi level is higher by that level's height over the edge. Against measurements, this study's HSE06 values (r²SCAN's at metals) were off on average by 0.32 eV (28.4%) in 55 shifts of atoms at interfaces or defects (with the right sign in 50 of the 51 of 0.3 eV or more), 0.33 eV (12.1%) in 16 shifts between layers (with the right sign in 16 of the 16 of 0.3 eV or more) and 0.42 eV (42% of a typical shift of 1 eV) in 38 lines counted from another element's or from a metal's Fermi level. Our marks are 25% with nine right signs in ten for each of the first two groups, and 0.5 eV for the third. By those, the first misses. Without GeO₂'s values, whose miss led us to change Ge's PAW file, the first group was 0.29 eV (26.6%) off, and the first misses. 49 more measured values have no calculated one. A measured peak's assignment to a bonding is itself often inferred, and some were measured on another shell, as Ga's and Ge's 3d. Of the shifts in the first two groups, Ga's 6 were 0.39 eV (55%) off, too small. As a test of the frozen core, HSE06's shifts between gas molecules were set against all-electron ΔSCF in PySCF: Ga 2p was, on average over 2 shifts, 0.08 eV (5%) too large. Each value is one atom's, in one small model, and atoms of one bonding differ by a few tenths of an eV in a glass. The core is frozen but for the hole."], "members": [{"member": "Ga137 in a stack of Si₃N₄ on the polar faces of GaN, 0.6 Å into the GaN from interface 1", "HSE06": -0.07, "r²SCAN": -0.05, "PBEsol": -0.06}, {"member": "Ga138 in a stack of SiO₂ on the polar faces of GaN, 0.7 Å into the GaN from interface 1", "HSE06": -0.45, "r²SCAN": -0.42, "PBEsol": -0.42}, {"member": "Ga144 in a stack of Al₂O₃ on GaN(0001), 0.9 Å into the GaN from interface 1", "note": "The disorder of so small a cell leaves a built-in field of about 0.9 V/nm in the film, in HSE06, which shifts its levels with depth. The Al₂O₃ has partly ordered, following the crystal, with its O in five planes, so it is no true glass, though its band edges are taken as the glass's.", "HSE06": -0.31, "r²SCAN": -0.27, "PBEsol": -0.29}, {"member": "Ga145 in a stack of Si₃N₄ on GaN(1-100), 0.7 Å into the GaN from interface 1", "HSE06": -0.24, "r²SCAN": -0.21, "PBEsol": -0.23}, {"member": "Ga149 in a stack of SiO₂ on GaN(1-100), 0.7 Å into the GaN from interface 1", "HSE06": -0.41, "r²SCAN": -0.36, "PBEsol": -0.35}, {"member": "Ga150 in a stack of Al₂SiO₅ on GaN(0001), 0.9 Å into the GaN from interface 1", "HSE06": -0.23, "r²SCAN": -0.2, "PBEsol": -0.22}, {"member": "Ga150 in a stack of HfO₂ on GaN(0001), 0.8 Å into the GaN from interface 1", "HSE06": -0.21, "r²SCAN": -0.18, "PBEsol": -0.19}, {"member": "Ga3 in a stack of Si₃N₄ on GaN(1-100), 0.9 Å into the GaN from interface 2", "HSE06": 0.1, "r²SCAN": 0.1, "PBEsol": 0.07}], "agreement": {"margin": 0.1, "all methods": {"on_each_member's_sign": {"agree": 6, "disagree": 0, "too_close_to_tell": 2}, "on_each_pair's_order": {"agree": 20, "disagree": 0, "too_close_to_tell": 8}}, "r²SCAN against HSE06": {"on_each_member's_sign": {"agree": 6, "disagree": 0, "too_close_to_tell": 2}, "on_each_pair's_order": {"agree": 20, "disagree": 0, "too_close_to_tell": 8}, "mean_difference": 0.0287, "mean_absolute_difference_as_percent_of_the_mean_size": 11.4, "mean_absolute_difference_in_changes_between_members_as_percent_of_their_mean_size": 7.7}, "PBEsol against HSE06": {"on_each_member's_sign": {"agree": 6, "disagree": 0, "too_close_to_tell": 2}, "on_each_pair's_order": {"agree": 20, "disagree": 0, "too_close_to_tell": 8}, "mean_difference": 0.0163, "mean_absolute_difference_as_percent_of_the_mean_size": 9.4, "mean_absolute_difference_in_changes_between_members_as_percent_of_their_mean_size": 13.1}}}]}